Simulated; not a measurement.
{"formula": "CaAgP3O9", "space_group": "P-1", "property": "orbital make-up of the electronic states", "method": {"name": "r²SCAN, with Löwdin's projections of the states", "program": "our DFT code", "known_error": "In our tests on 61 crystals, our DFT code and VASP agreed within 0.05 eV on a centre and 1 point on a share nine times in ten, but another choice of orbitals often changes a share by 10 to 60% of itself, and typically moves a centre by 0.1 eV, or by 0.3 for an early metal's d and 0.7 for a metal's p."}, "notes": ["Our DFT code projects the states on free atoms' orbitals, made orthogonal by Löwdin's method, and our own script averages over energy, so counts and shares are approximate.", "A shell's centre is the mean energy of the middle 80% of its filled states, over all its element's atoms, and its marks are the means around their 10% and 90% points. Its count includes its share of the bonds, so a formally empty shell has one too.", "Energies are from the valence-band top, and states are counted down to −12 eV. A shell may have gaps between its marks, so its centre is a mean and needn't be a level. Weight in a distant band can pull a mark far out, and the centre too.", "The shares of the highest filled and the lowest empty state are means over any states that are degenerate with them. Those within 0.3 eV can differ, since a flatter band nearby can outweigh that state.", "The empty d shell of Ca is projected on for the shares, and not for the counts.", "The d shell of Ca is wide enough to take in part of the neighbours' states, so its weight in the filled states can be too high.", "The remaining notes are on the crystal's structure and ground state.", "r²SCAN puts Cu's and Ag's filled d levels too high, so such a compound's gap is typically 0.8 to 1.5 eV too narrow, and can close."], "caution": "Some of these results are doubtful; see the notes after them.", "structure": {"cell": {"a": 6.735, "b": 6.982, "c": 7.732, "alpha": 83.08, "beta": 82.16, "gamma": 83.71}, "sites": [["Ag", "2i", 0.0173, 0.1045, 0.1628], ["Ca", "2i", 0.4929, 0.7713, 0.8655], ["P", "2i", 0.1218, 0.609, 0.2227], ["P", "2i", 0.3223, 0.8277, 0.4448], ["P", "2i", 0.3274, 0.2972, 0.7802], ["O", "2i", 0.1155, 0.3632, 0.7173], ["O", "2i", 0.1776, 0.7566, 0.0712], ["O", "2i", 0.182, 0.4005, 0.2074], ["O", "2i", 0.1953, 0.6648, 0.3975], ["O", "2i", 0.2834, 0.8336, 0.6383], ["O", "2i", 0.2944, 0.009, 0.3242], ["O", "2i", 0.3273, 0.1113, 0.9011], ["O", "2i", 0.4125, 0.4539, 0.8528], ["O", "2i", 0.4483, 0.2641, 0.5917]], "relaxed_in": "r²SCAN", "starting_structure": "a guess, made by putting other elements into another crystal's structure, and relaxing or resizing it with learned potentials"}, "values": {"filled_shells": {"Ag 4d": {"electrons_per_atom": 9.9, "centre_eV": -1.02, "lower_mark_eV": -2.8, "upper_mark_eV": -0.2}, "P 3p": {"electrons_per_atom": 1.0, "centre_eV": -6.51, "lower_mark_eV": -10.1, "upper_mark_eV": -3.1}, "O 2p": {"electrons_per_atom": 4.9, "centre_eV": -4.07, "lower_mark_eV": -7.5, "upper_mark_eV": -1.8}}, "shares_within_0.3_eV_of_the_valence_band_top_percent": {"Ag 4d": 73, "O 2p": 23, "P 3p": 1, "the rest": 3}, "shares_within_0.3_eV_of_the_conduction_band_bottom_percent": {"O 2p": 6, "P 3p": 1, "Ag 4d": 1, "Ca 3d": 1, "the rest": 91}, "shares_of_the_highest_filled_state_percent": {"Ag 4d": 68, "O 2p": 28, "the rest": 3}, "shares_of_the_lowest_empty_state_percent": {"O 2p": 4, "P 3p": 1, "Ag 4d": 1, "the rest": 94}}, "ground_state": {"method": "r²SCAN", "program": "our DFT code", "energy_above_hull_meV_per_atom": 0, "magnetic_order": "none"}, "notes_on_the_results": {"notes": ["What a shell has below the lowest energy that is counted, as in the 2s bands of N, O and F, is left out, so its count can be short. That limit may run through a band here, so the marks and centres of P 3p may depend on it.", "The rest of the states lies in shells that aren't named, such as most elements' outer s, or in no orbital, as between the atoms. At the conduction-band bottom it is so large that the named shells are a poor description. Most metals' empty p shells aren't projected on, so their neighbours' counts and shares take in part of that weight."]}, "run_times": {"this_property": ["Our DFT code, r²SCAN single point with density of states, 2 runs (28 atoms, 4×4×4 k-mesh, 576-point k-mesh for the density of states): 77 to 81 s each on 16 vCPUs (AMD EPYC).", "Of these, the runs added for the analysis of the shells (methods run: r²SCAN) used 21 vCPU-minutes.", "Of these, the runs added for the analysis of the band edges (methods run: r²SCAN) used 22 vCPU-minutes.", "A calculation may also rest on runs that weren't added for it."]}}